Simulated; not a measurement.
{"property": "the binding of an adsorbed atom to a step, and its effect on the step's energy", "crystal": "hcp Ru", "terrace": "(0001)", "step": "the B step (close-packed, with a triangular microfacet)", "guest": "F", "series": ["Adsorbed atoms at the B step (close-packed, with a triangular microfacet) on Ru(0001), by the guest", "F adsorbed at steps, by the surface and its step"], "method": "Plane-wave PAW DFT in VASP 6.6.1, in r²SCAN+rVV10, PBEsol and RPBE, with the datasets F and Ru (made for PBE), a cutoff of 400 eV and 0.3 eV of first-order Methfessel–Paxton smearing, from which the energies are extrapolated to none. In rVV10, b is 11.95. PBEsol relaxed the atoms, keeping their symmetry, until no force passed 0.020 eV/Å, with rough real-space projectors and 5 k-points in the whole zone. Each method's energy is a single point on that structure, stretched to the method's own bulk lattice, on 9 k-points in PBEsol and as dense a mesh in the others. The runs have no spin. There is no spin–orbit, zero-point or thermal term. No reconstruction was tried, though some real faces and edges have one. The slab is a (01-19) vicinal face of 138 atoms, about 5 layers thick with its lowest 69 atoms held, whose terraces are 10.5 Å wide on average, between A and B steps in turn. It has one guest in each 8.1 Å along the steps. All sites share that cell and k-mesh, and the single points have a dipole correction.", "definitions": "The guest was relaxed from 4 hollow, bridge and top sites in the terrace's middle, and from 7 at the step: the hollows beside its edge or its foot, which is the lower terrace's first bare row, and the edge's bridges and tops. Of those starts, 3 were stopped after at most 15 steps, while still moving and over 0.5 eV above the lowest at the same place. Starts that ended alike are listed once, and one that slid to a repeat of a terrace's site nearer to a step is left out, though it can lie lower. Up to three sites at each place, within 0.15 eV of its lowest, then had each method's single point. No vibrations were calculated, so some sites may be saddles. Sites under the surface, at kinks or in place of a host's atom weren't tried, and may lie lower. The binding is the lowest energy in the terrace's middle less the lowest at the step, so a positive one means that the guest gathers at steps. The ratio of occupancies is the Boltzmann factor of that alone, for dilute guests in equilibrium. The change in the step's energy is for moving one guest from the terraces to each 8.1 Å of step. Distances are PBEsol's, with the edge and the terrace's plane taken at the unrelaxed sites, and neighbours' coordinates are along the step, across it towards the lower terrace, and up from the terrace. A change in the work function is from the clean slab's, is converged only to about 0.04 eV, and is left out where a run's density hadn't settled enough for that.", "known_errors": "This method missed our check against 30 observations of whether a guest gathers at steps, which asked it to beat always guessing steps. The sign of r²SCAN+rVV10's binding was right in 27 of the 29 that it was run on, and PBEsol's and RPBE's in 28 of 30, exactly as many as by that guess. Every wrong sign was that of a binding within about 0.06 eV of zero, and r²SCAN+rVV10's for Fe in Pt compared unlike magnetic states. The test is weak: only two of the observed guests stay on terraces, several were seen as rows and not as single atoms, and it doesn't test the binding's size. Those counts are for our usual k-mesh. On a denser one, r²SCAN+rVV10's binding of S on Cu(100) goes from just under zero to 0.02 eV, which makes that sign wrong too. The cell's size is the largest numerical error that we found. In PBEsol tests of guests on Cu, Mo and Ru, terraces about 1.5 times as wide moved the binding by 0.01 to 0.12 eV, which is 5 to 40% of those over 0.1 eV. From five to seven layers, that of Cu in Mo ranged from 0.30 to 0.35 eV. From five to eight, that of In in Cu fell from 0.13 to 0.09 eV, though on a denser k-mesh only from 0.11 to 0.10. Denser meshes moved four guests' bindings by at most 0.02 eV (17%), but that of S on a thinner slab of Cu(100) from 0.03 to 0.06 eV. For 40 guests on Cu and Ag that we chose for their sensitivity to the mesh, one 1.4 times as dense each way as our usual one moved the bindings by a median of 0.03 eV and by at most 0.05 eV, and those over 0.1 eV by 4 to 30%. On Al, a mesh 1.7 times as dense each way as our usual one moved them by up to 0.05 eV, which took that of Ag from 0.25 to 0.20 eV (20%). Relaxing in each method moved those of In and O on Cu, which have no spin, by under 0.01 eV (5%). In r²SCAN+rVV10 it lowered that of Mo in Cu, whose moment differs between methods, by 0.03 eV (19%). Randomly moved starts found no lower site in four cases.", "binding_to_the_step_eV": {"r²SCAN+rVV10": 0.43, "PBEsol": 0.43, "RPBE": 0.45}, "agreement": "The methods agree on its sign, and their range is 5% of their mean.", "lowest_at_the_step": {"r²SCAN+rVV10": "site 4", "PBEsol": "site 4", "RPBE": "site 4"}, "check_of_the_k_mesh": "On the relaxations' mesh, which is about 1.5 times as coarse each way, PBEsol's binding changes by +21 meV (5%), and its energies relative to the terrace by up to 21 meV. The values' own mesh usually errs by much less.", "log10_of_the_ratio_of_the_best_step_site's_occupancy_to_the_best_terrace_site's": {"25 °C": {"r²SCAN+rVV10": 7.2, "PBEsol": 7.3, "RPBE": 7.6}, "200 °C": {"r²SCAN+rVV10": 4.6, "PBEsol": 4.6, "RPBE": 4.8}, "400 °C": {"r²SCAN+rVV10": 3.2, "PBEsol": 3.2, "RPBE": 3.4}}, "change_in_the_step's_energy_at_this_coverage_meV_per_ang": {"r²SCAN+rVV10": -53, "PBEsol": -54, "RPBE": -55}, "clean_A_and_B_steps_mean_energy_from_thicker_slabs_meV_per_ang": {"r²SCAN+rVV10": 229, "PBEsol": 230, "RPBE": 187}, "sites": [{"site": 1, "place": "on the terrace, in an fcc hollow", "nearest_atoms": "3 Ru of the terrace at 2.23 to 2.27 Å", "above_the_terrace's_plane_ang": 1.57, "energy_relative_to_the_lowest_on_the_terrace_eV": {"r²SCAN+rVV10": 0.0, "PBEsol": 0.0, "RPBE": 0.0}, "neighbours_from_the_guest_ang": ["Ru -1.34 0.72 -1.63", "Ru 1.34 0.72 -1.63", "Ru 0.00 -1.58 -1.63"]}, {"site": 2, "place": "on the terrace, in an hcp hollow", "nearest_atoms": "3 Ru of the terrace at 2.20 to 2.33 Å", "above_the_terrace's_plane_ang": 1.58, "energy_relative_to_the_lowest_on_the_terrace_eV": {"r²SCAN+rVV10": 0.11, "PBEsol": 0.12, "RPBE": 0.11}}, {"site": 3, "place": "on the terrace", "nearest_atoms": "1 Ru of the terrace at 1.93 Å", "above_the_terrace's_plane_ang": 1.89, "energy_above_this_place's_lowest_in_the_relaxations_eV": {"PBEsol": 0.2}}, {"site": 4, "place": "at the step", "nearest_atoms": "2 Ru of the edge at 2.07 Å", "beyond_the_edge_ang": 0.59, "above_the_edge_ang": 1.32, "energy_relative_to_the_lowest_on_the_terrace_eV": {"r²SCAN+rVV10": -0.43, "PBEsol": -0.43, "RPBE": -0.45}, "neighbours_from_the_guest_ang": ["Ru -1.40 -0.67 -1.38", "Ru 1.40 -0.67 -1.38", "Ru 0.00 -2.94 -1.42"]}, {"site": 5, "place": "at the step", "nearest_atoms": "1 Ru of the edge at 1.90 Å", "beyond_the_edge_ang": 0.68, "above_the_edge_ang": 1.7, "energy_above_this_place's_lowest_in_the_relaxations_eV": {"PBEsol": 0.23}}], "clean_slab_in_PBEsol": {"work_function_eV": 4.86, "atom_of_the_terrace": {"neighbours_within_3.1_ang": 9, "filled_d_states'_centre_relative_to_the_Fermi_level_eV": -2.71}, "atom_of_the_foot": {"neighbours_within_3.1_ang": 11, "filled_d_states'_centre_relative_to_the_Fermi_level_eV": -3.09}, "atom_of_the_edge": {"neighbours_within_3.1_ang": 7, "filled_d_states'_centre_relative_to_the_Fermi_level_eV": -2.6}}, "bulk_lattices_ang": {"r²SCAN+rVV10": {"a": 2.701, "c": 4.253}, "PBEsol": {"a": 2.687, "c": 4.235}, "RPBE": {"a": 2.728, "c": 4.299}}, "run_times": ["r²SCAN+rVV10 fit of a bulk lattice, in VASP (2 atoms): 517 s on 16 vCPUs (AMD EPYC).", "PBEsol fit of a bulk lattice, in VASP (2 atoms): 189 s on 16 vCPUs (AMD EPYC).", "RPBE fit of a bulk lattice, in VASP (2 atoms): 158 s on 16 vCPUs (AMD EPYC).", "PBEsol relaxation of a slab, in VASP, 13 runs (46 to 139 atoms): 730 to 7,151 s each on 32 vCPUs (AMD EPYC).", "PBEsol relaxation of a slab, in VASP, which ended unfinished, 17 runs (139 atoms): 3,744 to 7,337 s each on 32 vCPUs (AMD EPYC, Intel Xeon).", "PBEsol single point of a slab, in VASP, 6 runs (138 to 139 atoms): 1,924 to 4,052 s each on 32 vCPUs (AMD EPYC).", "r²SCAN+rVV10 single point of a slab, in VASP, 4 runs (139 atoms): 3,658 to 3,942 s each on 32 vCPUs (AMD EPYC).", "RPBE single point of a slab, in VASP, 4 runs (139 atoms): 1,388 to 4,928 s each on 32 vCPUs (AMD EPYC, Intel Xeon)."]}